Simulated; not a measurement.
{"series": "Adsorption of water and the alcohols, ROH, on bare MgO(100)", "what_changes": "the group R", "about": "These values are gathered from the members' own records, and the series may have further members that aren't given here. A pair of members is compared in the methods that have both. The methods disagree on it if two put it in opposite orders, each by more than any stated margin, and it's otherwise too close to tell if one is within that margin. Signs are counted likewise. A percentage is null where the mean size is within the margin. Agreement between methods doesn't show that they're right.", "quantities": [{"quantity": "adsorption energy, in eV", "methods_and_checks": ["Plane-wave PAW DFT, with one adsorbate in a periodic slab's cell. A learned potential proposed the poses, r²SCAN+rVV10 relaxed the best, and the other functionals took its lowest structure, which they relaxed again on metals and left as it was elsewhere, so another form may be lower in them. Each value is for the lowest structure found in which the adsorbate stays whole, counted from the clean slab and the free adsorbate, and is negative for binding. A member that reacted in every start, or in effect in its lowest structure, is missing. Reactions weren't searched for and no barrier was calculated, so a member with no remark on a lower product may be only metastable too. Members can also differ in their cell, as each one's coverage shows, and unlike surfaces in their slab's thickness and in how fully they're ended."], "members": [{"member": "H2O", "note": "0.7 per nm²; O bonded to the surface's Mg at 2.19 Å, hydrogen-bonded", "r²SCAN+rVV10": -0.65, "rev-vdW-DF2": -0.53, "RPBE-D3": -0.56, "HSE06-D3": -0.64, "ωB97M-V": -0.58}, {"member": "MeOH", "note": "0.7 per nm²; O bonded to the surface's Mg at 2.18 Å, hydrogen-bonded", "r²SCAN+rVV10": -0.73, "rev-vdW-DF2": -0.62, "RPBE-D3": -0.65, "HSE06-D3": -0.76, "ωB97M-V": -0.67}, {"member": "EtOH", "note": "0.7 per nm²; O bonded to the surface's Mg at 2.18 Å, hydrogen-bonded", "r²SCAN+rVV10": -0.79, "rev-vdW-DF2": -0.66, "RPBE-D3": -0.74, "HSE06-D3": -0.84, "ωB97M-V": -0.74}, {"member": "iPrOH", "note": "0.7 per nm²; O bonded to the surface's Mg at 2.18 Å, hydrogen-bonded", "r²SCAN+rVV10": -0.82, "rev-vdW-DF2": -0.7, "RPBE-D3": -0.78, "HSE06-D3": -0.9, "ωB97M-V": -0.78}], "agreement": {"margin": 0.05, "all methods": {"on_each_member's_sign": {"agree": 4, "disagree": 0}, "on_each_pair's_order": {"agree": 4, "disagree": 0, "too_close_to_tell": 2}}, "rev-vdW-DF2 against r²SCAN+rVV10": {"on_each_member's_sign": {"agree": 4, "disagree": 0}, "on_each_pair's_order": {"agree": 4, "disagree": 0, "too_close_to_tell": 2}, "mean_difference": 0.12, "mean_absolute_difference_as_percent_of_the_mean_size": 16.1, "mean_absolute_difference_in_changes_between_members_as_percent_of_their_mean_size": 10.5}, "RPBE-D3 against r²SCAN+rVV10": {"on_each_member's_sign": {"agree": 4, "disagree": 0}, "on_each_pair's_order": {"agree": 5, "disagree": 0, "too_close_to_tell": 1}, "mean_difference": 0.065, "mean_absolute_difference_as_percent_of_the_mean_size": 8.7, "mean_absolute_difference_in_changes_between_members_as_percent_of_their_mean_size": 31.6}, "HSE06-D3 against r²SCAN+rVV10": {"on_each_member's_sign": {"agree": 4, "disagree": 0}, "on_each_pair's_order": {"agree": 5, "disagree": 0, "too_close_to_tell": 1}, "mean_difference": -0.0375, "mean_absolute_difference_as_percent_of_the_mean_size": 5.7, "mean_absolute_difference_in_changes_between_members_as_percent_of_their_mean_size": 50.9}, "ωB97M-V against r²SCAN+rVV10": {"on_each_member's_sign": {"agree": 4, "disagree": 0}, "on_each_pair's_order": {"agree": 5, "disagree": 0, "too_close_to_tell": 1}, "mean_difference": 0.055, "mean_absolute_difference_as_percent_of_the_mean_size": 7.4, "mean_absolute_difference_in_changes_between_members_as_percent_of_their_mean_size": 17.5}}}]}